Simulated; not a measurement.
{"property": "nucleation of a metal on a surface: a small cluster, flat against heaped", "metal": "Bi", "atoms": 4, "substrate": "monolayer MoSe₂", "series": ["Bi clusters on monolayer MoSe₂, by the number of atoms", "Clusters of 4 atoms on monolayer MoSe₂, by the metal", "Clusters of 4 Bi atoms, by the substrate"], "slab": "It's one free-standing layer. Its cell has 48 atoms.", "method": "Plane-wave PAW DFT, with a dipole correction, a 2×2 k-mesh and 0.03 eV of Gaussian smearing, from which the energies are extrapolated to none. r²SCAN+rVV10 (cutoff 450 eV) chose the structures. PBEsol (420 eV) and rev-vdW-DF2 (420 eV) relaxed those again wherever they give a value, with no wider search. Each of these has its own lattice constant. HSE06+D3(BJ) (420 eV) gives single points on r²SCAN+rVV10's structures. In the DFT code each final energy had a search for lower electronic states with collinear spins, which doesn't try every magnetic order. There is no spin–orbit, zero-point or thermal term, and no vibrations were calculated. The free atom is in each method's lowest state, which needn't be the real atom's.", "search": "The learned potentials PET-MAD-S v1.6.0 and PET-OMat-S v1.0.0 (with D3) and a third one relaxed 450 random, grown and altered starts, and any that split or came within 4.3 Å of its periodic image was dropped. r²SCAN+rVV10 at 450 eV on a 1×1 k-mesh shifted off Γ began to relax 17 of their low structures, and went on with 8, of which 3 had the full settings. A potential also chose some of the relaxations' steps, but every structure here ends on DFT's own forces (at most 0.06 eV/Å, or 0.08 in the other relaxed methods).", "definitions": "A cluster is heaped if an atom sits on top of others, or stands over 1.2 Å above one and clearly further from the slab, so an upright one counts. Any other is called flat, and can be tilted, puckered or even three-dimensional. Either may be a saddle. One under which a bond of the slab has parted counts apart, as reacted. Reactions, alloying and defects weren't searched for. But for their difference, the energies are of the lower of flat and heaped, and a positive binding is a gain.", "known_errors": "This method missed our own marks against measurements. In r²SCAN+rVV10, dimers' binding on metals had a median error of 47% (0.09 eV; always guessing the measured median gives 34%), too strong in 6 of 14, with the right sign in 10 of 11 changes over 0.1 eV. Lone atoms' binding, nearly all on metals, had a median error of 26% (0.53 eV; always guessing the measured median gives 15%), too strong in 21 of 26, with the right sign in 48 of 62 changes over 0.1 eV. Whether the flat cluster of six is the lower gave the observed wetting in 50 of 59 pairs, and wrongly said 'wets' in 9 and 'does not wet' in 0, while guessing that metals alone are wetted gets 50. No nitride, silica or passivated face was among these. A search of twice the effort from another seed, on 25 random pairs of this sort, ended over 0.1 eV lower for 8 of 129 structures and as much higher for 1 (by at most 1.2 eV, or 11% of that one's binding against free atoms). It found 6 forms that the first hadn't, and missed 3. With a denser mesh (and a metal one layer thicker) or a wider sheet, the binding per atom of 12 clusters of four against free atoms moved by at most 0.09 eV (2%). Heaped less flat moved by at most 0.11 eV (10% of its mean size), but for one case whose new search missed the lowest heap, by 2.0 eV.", "note": "Its flat form's atoms differ in height by 1.0 Å, so that form isn't a level layer.", "energies_eV": {"heaped less flat, for the whole cluster (positive if flat is lower)": {"r²SCAN+rVV10": -1.51, "rev-vdW-DF2": -1.61, "HSE06+D3(BJ)": -1.51}, "binding per atom, against lone adatoms": {"r²SCAN+rVV10": 1.81, "PBEsol": 2.14, "rev-vdW-DF2": 2.01, "HSE06+D3(BJ)": 1.82}, "binding of the last atom, against a lone adatom": {"r²SCAN+rVV10": 3.08, "PBEsol": 3.53, "rev-vdW-DF2": 3.25}, "binding per atom, against free atoms": {"r²SCAN+rVV10": 2.14, "PBEsol": 2.5, "rev-vdW-DF2": 2.41, "HSE06+D3(BJ)": 2.41}, "binding against two clusters, of 2 and 2 atoms": {"r²SCAN+rVV10": 3.22, "PBEsol": 3.32, "rev-vdW-DF2": 2.89, "HSE06+D3(BJ)": 3.2}}, "agreement_on_the_sign": {"heaped less flat, for the whole cluster (positive if flat is lower)": "all 3 methods agree", "binding per atom, against lone adatoms": "all 4 methods agree"}, "changes_of_form": ["In PBEsol the flat cluster became heaped."], "structures_in_r²SCAN+rVV10": {"surface_cell_ang": [[13.22, 0.0], [6.61, 11.44]], "flat": {"shape": "planar", "raised_atoms": 0, "distances_between_neighbours_ang": [2.93, 2.94, 2.94, 2.94], "each_atom's_nearest_in_the_slab_ang": ["Se 4.37", "Se 3.53", "Se 3.94", "Se 3.60"], "heights_over_the_clean_slab's_highest_atom_but_H_ang": [4.14, 3.34, 3.71, 3.16], "largest_move_of_a_slab_atom_but_H_ang": 0.02, "bader_charge_e": 0.19, "atoms'_Hirshfeld_moments_muB": [0.7, -0.6, 0.7, -0.6], "moment_of_the_cell_muB": 0.0, "highest_filled_and_lowest_empty_level_on_the_mesh_from_the_vacuum_eV": [-4.83, -3.84], "binding_within_the_cluster_lifted_off_and_frozen_eV": 6.26, "binding_of_that_frozen_cluster_to_the_slab_eV": 0.8, "distance_to_its_periodic_image_ang": 9.2, "atoms_from_its_middle_ang": ["Bi -1.74 0.93 0.55", "Bi 0.93 1.80 -0.25", "Bi 1.80 -0.98 0.12", "Bi -0.99 -1.74 -0.43"], "nearest_slab_atoms_ang": ["Se 1.01 2.89 -3.60", "Se -2.29 -2.85 -3.60", "Se -0.63 0.03 -3.58", "Se 1.02 -2.84 -3.58", "Se 2.68 0.02 -3.58"]}, "heaped": {"shape": "three-dimensional", "raised_atoms": 1, "distances_between_neighbours_ang": [2.98, 2.98, 2.98, 2.99, 2.99, 2.99], "each_atom's_nearest_in_the_slab_ang": ["Se 5.85", "Se 3.82", "Se 3.81", "Se 3.81"], "heights_over_the_clean_slab's_highest_atom_but_H_ang": [5.83, 3.39, 3.38, 3.38], "largest_move_of_a_slab_atom_but_H_ang": 0.02, "bader_charge_e": 0.16, "atoms'_Hirshfeld_moments_muB": [0.0, 0.0, 0.0, 0.0], "moment_of_the_cell_muB": 0.0, "highest_filled_and_lowest_empty_level_on_the_mesh_from_the_vacuum_eV": [-5.24, -3.67], "binding_within_the_cluster_lifted_off_and_frozen_eV": 7.84, "binding_of_that_frozen_cluster_to_the_slab_eV": 0.73, "distance_to_its_periodic_image_ang": 10.2, "atoms_from_its_middle_ang": ["Bi 0.01 -0.01 1.84", "Bi -1.49 0.87 -0.60", "Bi 1.49 0.86 -0.61", "Bi -0.01 -1.72 -0.62"], "nearest_slab_atoms_ang": ["Se 0.00 0.01 -4.02", "Se -1.66 -2.85 -4.00", "Se 1.65 -2.85 -4.00", "Se 3.30 0.00 -4.00", "Se 1.64 2.87 -4.00", "Se -1.65 2.87 -4.00", "Se -3.31 0.00 -4.00"]}}, "states_in_HSE06+D3(BJ)": {"flat": {"moment_of_the_cell_muB": 0.0, "highest_filled_and_lowest_empty_level_on_the_mesh_from_the_vacuum_eV": [-4.93, -3.68]}, "heaped": {"moment_of_the_cell_muB": 0.0, "highest_filled_and_lowest_empty_level_on_the_mesh_from_the_vacuum_eV": [-5.41, -3.49]}, "clean slab": {"band_edges_from_the_vacuum_on_a_3x3_mesh_through_Gamma_eV": [-5.72, -3.81]}, "D3's_part_of_heaped_less_flat_which_can_jump_with_coordination_eV": 0.21}, "lone_adatom": {"binding_against_the_free_atom_eV": {"r²SCAN+rVV10": 0.33, "PBEsol": 0.35, "rev-vdW-DF2": 0.41, "HSE06+D3(BJ)": 0.59}, "in_r²SCAN+rVV10": {"each_atom's_nearest_in_the_slab_ang": ["Se 3.54"], "heights_over_the_clean_slab's_highest_atom_but_H_ang": [2.98], "largest_move_of_a_slab_atom_but_H_ang": 0.01, "bader_charge_e": 0.12, "atoms'_Hirshfeld_moments_muB": [2.5], "moment_of_the_cell_muB": 3.0, "highest_filled_and_lowest_empty_level_on_the_mesh_from_the_vacuum_eV": [-5.11, -3.81]}}, "free_atom's_unpaired_electrons": {"r²SCAN+rVV10": 3.0, "PBEsol": 3.0, "rev-vdW-DF2": 3.0, "HSE06+D3(BJ)": 3.0}, "clean_slab_in_r²SCAN+rVV10": {"band_edges_from_the_vacuum_on_a_3x3_mesh_through_Gamma_eV": [-5.58, -4.01]}, "other_runs": "Those of the lone adatom, the clean slab and the other references are in this pair's record of two atoms, and each smaller cluster's in its own.", "run_times": ["relaxations with a learned potential, and not DFT, 5 runs (52 atoms): 1 to 21 s each on one shared H100.", "search for a cluster's structures on the learned potential PET-MAD-S v1.6.0 (52 atoms): 151 s on 8 vCPUs (Intel Xeon).", "search for a cluster's structures on the learned potential PET-OMat-S v1.0.0 (52 atoms): 196 s on 8 vCPUs (Intel Xeon).", "r²SCAN+rVV10 points of a first look at a cluster, in the DFT code, 6 runs (52 atoms): 11 to 20 s each on one H100.", "r²SCAN+rVV10 points of a first look at a cluster (first steps chosen on PET-MAD-S v1.6.0, corrected to them), in the DFT code, 8 runs (52 atoms): 18 to 19 s each on one H100.", "r²SCAN+rVV10 points of a first look at a cluster (first steps chosen on PET-OMat-S v1.0.0, corrected to them), in the DFT code, 3 runs (52 atoms): 16 to 17 s each on one H100.", "r²SCAN+rVV10 points that relax a cluster, in the DFT code, 4 runs (52 atoms): 9 to 20 s each on one H100.", "r²SCAN+rVV10 points that relax a cluster (first steps chosen on PET-MAD-S v1.6.0, corrected to them), in the DFT code, 2 runs (52 atoms): 16 to 20 s each on one H100.", "r²SCAN+rVV10 points that relax a cluster (first steps chosen on PET-OMat-S v1.0.0, corrected to them), in the DFT code (52 atoms): 19 s on one H100.", "r²SCAN+rVV10 points that relax a cluster, with the search for lower states, in the DFT code, 3 runs (52 atoms): 21 to 29 s each on one H100.", "PBEsol points that relax a cluster, with the search for lower states, in the DFT code, 3 runs (52 atoms): 14 to 48 s each on one H100.", "rev-vdW-DF2 points that relax a cluster, with the search for lower states, in the DFT code, 2 runs (52 atoms): 18 to 26 s each on one H100.", "HSE06+D3(BJ) single point of a cluster on its slab, with the search for lower states, in the DFT code, 2 runs (52 atoms): 46 to 78 s each on one H100.", "r²SCAN+rVV10 single points of a cluster lifted off its slab, with the search for lower states, in the DFT code, 2 runs (4 atoms): 10 to 12 s each on one H100."]}